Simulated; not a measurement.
{"material": "P-6m2 NbN(10-10) on R-3 Zn₂SiO₄(11-20)", "family": "metals on semiconductors and insulators", "design": {"substrate": "Zn2SiO4", "film": "NbN P-6m2", "fit": 1}, "method": "One abrupt interface between two stoichiometric slabs in vacuum, at 0 K, with the film strained to the substrate. Indices are on the axes of each space group's standard setting. Each crystal was relaxed beforehand in r²SCAN+rVV10 in VASP. The learned potential PET-MAD ranked its faces and endings, and with D3 chose the arrangement, and but for magnetic metals and some other magnets set the film's thinning and inner displacements and each slab's far face, which DFT holds as they are. r²SCAN+rVV10 in our DFT code (PAW, 480 eV, dipole correction) relaxed up to 6 Å on each side of the interface, and the same atoms of each slab alone, for up to three pairs of endings. The values are those of the pair with the highest work of separation less the cost of its two cuts, which is the potential's less what the bare slabs gain in DFT. Band edges are those of the unstrained bulk crystals in HSE06, plus any spin–orbit shift from r²SCAN in VASP, lined up by the atoms' potentials in each slab's middle, and followed to the interface along any field there.", "check_against_measurements": {"summary": "The barriers were compared with published measurements on 249 pairs, whatever face was measured and with a pair's two barriers related by its measured gap, and were 0.45 eV off for electrons and 0.53 for holes (root mean square), with the largest misses on wide gaps. Their differences between two substrates under one metal beat predicting none, though for electrons only narrowly without the gaps of over 5 eV, but those between two metals on one substrate didn't: they were 0.44 eV off against 0.38, though 70% of those measured at 0.2 eV or more had the right sign. The works were compared with those of 62 pairs, mostly from liquid drops on ceramics or glass and then raised by 28% (the median by which the solid metals' calculated surface energies exceed their liquids' measured surface tensions), and were 0.76 J/m² too high on average, most of all on nitrides, SiC and diamond, and their differences were worse than predicting none (1.04 against 0.54 J/m²). The dipole is unchecked. Where two metals' barriers were calculated to differ by 0.65 eV or more, the measured difference was typically a third of that, so a ranking of metals is the calculation's, and may not hold in real contacts. The 25 electron barriers that were calculated at 0.6 eV or less, with 1.5 eV or more for holes, were 0.5 eV too low on average. About a fifth of the library was added after this comparison: most of its magnets, ordered alloys and semimetals, every crystal of over 24 atoms, and those with Pr, Nd or a noble gas. Eleven electron barriers with those metals, seven of them Cr's, were then 0.77 eV off, or 0.43 without Cr on BN, which was 2.2 eV too low. Three more were stopped unfinished.", "properties": {"electron barrier": {"bar": "missed, with an error in a change of substrate of 0.63 eV, against a bar of 0.40 and 1.31 for predicting no change", "least_change_taken_as_resolved": "0.65 eV"}, "hole barrier": {"bar": "missed, with an error in a change of substrate of 0.80 eV, against a bar of 0.40 and 1.71 for predicting no change", "least_change_taken_as_resolved": "0.8 eV"}}, "failed": {"a barrier's change between two metals on one substrate": "an error of 0.44 eV, against a bar of 0.40 and 0.38 for predicting no change", "work of separation": "an error in a change of 1.04 J/m², against a bar of 0.45 and 0.54 for predicting no change"}}, "warnings": ["Only those faces of Zn₂SiO₄ that have small cells were tried, so it may have one of lower energy.", "Nothing tests how far the two crystals would react in time, or whether this interface could be grown. Other faces, endings or oxygen contents can give very different values."], "caution": "Some of these results are doubtful; see the notes after them.", "substrate": {"formula": "Zn2SiO4", "space_group": "R-3", "lattice_lengths_A": [13.916, 13.916, 9.281], "face": "(11-20)", "cells_in_the_ending": 1, "outer_planes_before_relaxing": "O, O₂ at 0.4 Å, Zn₂Si at 1.2 Å, Zn₂Si at 1.6 Å", "on_the_relaxed_bare_face": "each element's outermost atom lies at a depth of 0.0 Å for O, 0.4 Å for Zn and 1.1 Å for Si", "hse06_gap_eV": 4.85, "r2scan_rvv10_gap_without_spin_orbit_coupling_eV": 3.43, "spin_orbit_coupling_included": true, "bare_ionisation_energy_eV": 8.93, "bare_electron_affinity_eV": 4.08}, "film": {"formula": "NbN", "space_group": "P-6m2", "lattice_lengths_A": [2.948, 2.948, 2.873], "face": "(10-10)", "cells_in_the_ending": 1, "outer_planes_before_relaxing": "N, Nb at 0.9 Å, N at 2.6 Å", "on_the_relaxed_bare_face": "each element's outermost atom lies at a depth of 0.0 Å for N and 0.6 Å for Nb", "note": "The lattice lengths are the unstrained crystal's, and the bare levels the strained film's.", "bare_work_function_eV": 5.66}, "fit": "9 cells of NbN(10-10) on 1 of Zn₂SiO₄(11-20), with [0001] along [1-10-1], in 74.6 Å² and 216 atoms; the film is strained by +1.8% and −3.9% in the plane and +0.7% along its normal", "values": {"electron_barrier_eV": 1.6, "hole_barrier_eV": 3.26, "work_of_separation_J_per_m2": 1.02, "shortest_distance_across_A": 2.02, "interface_dipole_eV": -0.01}, "standard_errors": {}, "definitions": {"electron_barrier_eV": "The substrate's conduction edge less the Fermi level.", "hole_barrier_eV": "The Fermi level less the substrate's valence edge.", "work_of_separation_J_per_m2": "The energy to part the interface into two relaxed slabs, with the film still strained.", "shortest_distance_across_A": "The shortest distance between an atom of the substrate and one of the film.", "interface_dipole_eV": "How far joining raises the film's levels against the substrate's, from where a common vacuum level puts them."}, "search": ["the learned potential PET-MAD, with D3's dispersion, relaxed 32 placings, and has a work of separation of 1.02 J/m² for this one", "Zn₂SiO₄ ends, before relaxing and in one cell of its face, in O, O₂ at 0.4 Å, Zn₂Si at 1.2 Å, Zn₂Si at 1.6 Å", "NbN ends, before relaxing and in one cell of its face, in N, Nb at 0.9 Å, N at 2.6 Å"], "other_endings": [], "bonding": "shortest distance across 2.02 Å (N–Zn, the film's atom first); contacts within 1.17 times their covalent radii and 0.7 Å of both atoms' shortest: N–Zn 2.7 per nm² at 2.02–2.08 Å, Nb–O 4.0 per nm² at 2.02–2.19 Å", "structure": {"cell_A": [[8.61, 0.0, 0.0], [3.335, 8.661, 0.0], [0.0, 0.0, 46.08]], "symbols": "O O O Zn Zn Si Zn Si Zn O O O O O O O O O Zn Zn Si Si Zn Zn O O O O O O O O O Zn Si Zn Si Zn Zn O O O O O O Zn Zn Si Zn Si Zn O O O O O O O O O Zn Zn Si Si Zn Zn O O O O O O O O O Zn Si Zn Si Zn Zn O O O O O O Zn Zn Si Zn Si Zn O O O O O O O O O Zn Zn Si Si Zn Zn O O O O O O O O O Zn Si Zn Si Zn Zn O O O Nb N Nb N Nb N Nb N Nb N Nb N Nb N Nb N Nb N Nb N Nb N Nb N Nb N Nb N Nb N Nb N Nb N Nb N Nb N Nb N Nb N Nb N Nb N Nb N Nb N Nb N Nb N Nb N Nb N Nb N Nb N Nb N Nb N Nb N Nb N Nb N Nb N Nb N Nb N Nb N Nb N Nb N Nb N Nb N Nb N", "substrate_atoms": 126, "positions_from_the_learned_potential_A": [[4.06, 8.27, 6.8], [9.6, 6.92, 6.84], [8.68, 4.38, 6.7], [10.82, 8.16, 7.45], [8.24, 3.01, 7.8], [9.25, 5.58, 7.61], [3.7, 4.58, 8.25], [4.64, 7.5, 8.09], [2.53, 1.47, 8.65], [5.05, 5.88, 8.03], [6.01, 8.24, 8.67], [10.5, 4.94, 8.54], [4.01, 2.66, 8.53], [8.17, 5.96, 8.83], [3.31, 7.55, 9.04], [6.56, 3.19, 8.71], [5.83, 0.62, 8.66], [9.34, 2.07, 9.01], [6.49, 5.13, 9.15], [7.94, 7.85, 9.14], [5.45, 2.11, 9.18], [9.3, 2.24, 10.65], [10.29, 5.18, 10.46], [11.49, 8.02, 10.8], [5.24, 2.15, 10.81], [9.06, 3.77, 11.11], [8.2, 1.23, 11.28], [6.11, 5.15, 11.07], [9.96, 6.92, 11.19], [2.2, 1.71, 11.04], [7.56, 7.92, 11.12], [3.49, 4.74, 11.26], [4.5, 7.25, 11.54], [3.66, 2.84, 11.72], [4.74, 5.68, 11.79], [5.88, 8.57, 11.77], [8.73, 7.42, 12.12], [6.54, 1.64, 12.17], [7.59, 4.56, 12.2], [9.29, 8.66, 13.02], [8.29, 6.16, 13.08], [7.02, 3.11, 13.34], [4.93, 5.55, 13.4], [3.66, 2.5, 13.67], [2.65, 0.01, 13.73], [4.36, 4.1, 14.55], [5.41, 7.02, 14.58], [3.22, 1.24, 14.62], [6.17, 0.09, 14.96], [7.24, 3.01, 14.96], [8.39, 5.87, 15.03], [7.51, 1.45, 15.34], [8.51, 3.95, 15.4], [4.46, 0.77, 15.56], [9.87, 6.97, 15.61], [2.03, 1.71, 15.64], [5.86, 3.54, 15.65], [3.86, 7.43, 15.69], [2.96, 4.9, 15.7], [6.76, 6.51, 15.87], [0.49, 0.66, 16.16], [1.65, 3.53, 16.21], [2.69, 6.43, 16.21], [6.62, 6.56, 17.5], [4.32, 0.8, 17.5], [5.49, 3.67, 17.54], [2.55, 6.48, 17.83], [6.35, 8.09, 18.0], [5.45, 5.56, 18.01], [8.72, 0.79, 18.06], [3.95, 2.62, 18.06], [8.05, 6.03, 18.09], [1.51, 3.56, 18.14], [6.07, 0.38, 18.3], [7.07, 2.88, 18.37], [9.53, 7.13, 18.68], [7.34, 1.32, 18.74], [8.41, 4.24, 18.75], [2.76, 3.09, 19.08], [3.9, 5.97, 19.13], [1.62, 0.23, 19.15], [3.32, 4.33, 19.98], [2.31, 1.83, 20.04], [4.38, 7.44, 20.3], [7.57, 1.22, 20.36], [9.63, 6.83, 20.63], [8.63, 4.34, 20.68], [10.33, 8.43, 21.51], [8.05, 2.69, 21.54], [9.19, 5.57, 21.58], [3.47, 4.45, 21.92], [4.57, 7.37, 21.91], [2.35, 1.61, 21.99], [4.82, 5.81, 22.28], [5.82, 8.35, 22.34], [10.38, 5.1, 22.59], [3.82, 2.68, 22.77], [7.95, 6.06, 22.53], [3.21, 7.95, 22.57], [6.44, 3.07, 22.55], [5.55, 0.58, 22.64], [9.36, 2.22, 22.94], [6.45, 4.97, 22.93], [7.58, 7.87, 23.03], [5.32, 2.1, 23.19], [9.18, 2.3, 24.57], [10.12, 5.21, 24.58], [11.34, 8.1, 24.42], [5.26, 2.14, 24.84], [8.83, 3.8, 25.07], [8.03, 1.27, 25.09], [5.94, 4.89, 24.76], [9.77, 7.12, 24.82], [2.01, 1.77, 25.23], [7.23, 7.72, 24.95], [3.34, 4.82, 25.32], [4.36, 7.24, 25.02], [3.56, 2.92, 25.29], [4.72, 5.72, 25.48], [5.64, 8.56, 25.54], [8.55, 7.42, 25.87], [6.54, 1.6, 26.29], [7.25, 4.62, 26.23], [5.42, 0.08, 26.74], [8.44, 6.07, 26.72], [5.47, 5.91, 26.88], [8.3, 3.06, 39.38], [9.81, 4.51, 38.5], [8.38, 4.51, 36.82], [9.89, 5.95, 35.94], [8.3, 3.06, 34.24], [9.81, 4.51, 33.37], [8.37, 4.52, 31.65], [9.89, 5.94, 30.82], [8.48, 5.97, 28.9], [9.84, 4.47, 28.45], [8.15, 0.18, 39.38], [1.05, 1.62, 38.5], [8.22, 1.62, 36.82], [9.73, 3.06, 35.94], [8.14, 0.18, 34.24], [1.05, 1.62, 33.37], [8.22, 1.62, 31.67], [9.73, 3.06, 30.83], [8.35, 3.06, 29.08], [1.05, 1.61, 28.43], [2.72, 5.95, 39.38], [4.23, 7.39, 38.5], [11.4, 7.4, 36.82], [0.97, 0.18, 35.94], [2.71, 5.95, 34.24], [4.23, 7.4, 33.37], [11.4, 7.4, 31.67], [0.97, 0.18, 30.84], [8.15, 0.17, 29.09], [4.18, 7.45, 28.49], [2.56, 3.06, 39.38], [4.07, 4.51, 38.5], [2.64, 4.51, 36.82], [4.15, 5.95, 35.94], [2.56, 3.06, 34.24], [4.07, 4.51, 33.37], [2.64, 4.5, 31.68], [4.15, 5.95, 30.81], [2.71, 5.93, 29.11], [4.03, 4.45, 28.46], [2.41, 0.18, 39.38], [3.92, 1.62, 38.5], [2.48, 1.62, 36.82], [3.99, 3.06, 35.94], [2.4, 0.18, 34.24], [3.92, 1.62, 33.37], [2.48, 1.61, 31.68], [4.0, 3.06, 30.83], [2.56, 3.05, 29.09], [3.89, 1.66, 28.4], [5.59, 5.95, 39.38], [7.1, 7.39, 38.5], [5.66, 7.4, 36.82], [3.84, 0.18, 35.94], [5.58, 5.95, 34.24], [7.1, 7.4, 33.37], [5.67, 7.38, 31.66], [3.84, 0.18, 30.81], [2.39, 0.18, 29.11], [7.05, 7.46, 28.44], [5.43, 3.06, 39.38], [6.94, 4.51, 38.5], [5.51, 4.51, 36.82], [7.02, 5.95, 35.94], [5.43, 3.06, 34.24], [6.94, 4.51, 33.37], [5.51, 4.51, 31.65], [7.03, 5.94, 30.74], [5.56, 5.96, 28.86], [6.97, 4.4, 28.29], [5.28, 0.18, 39.38], [6.79, 1.62, 38.5], [5.35, 1.62, 36.82], [6.86, 3.06, 35.94], [5.27, 0.18, 34.24], [6.79, 1.62, 33.37], [5.36, 1.61, 31.66], [6.86, 3.06, 30.78], [5.41, 3.06, 29.08], [6.82, 1.67, 28.29], [8.46, 5.95, 39.38], [9.97, 7.39, 38.5], [8.53, 7.4, 36.82], [6.71, 0.18, 35.94], [8.45, 5.95, 34.24], [9.97, 7.4, 33.37], [8.53, 7.39, 31.63], [6.7, 0.19, 30.79], [5.25, 0.16, 28.9], [10.05, 7.37, 28.49]], "relaxed_positions_A": [[4.06, 8.27, 6.8], [9.6, 6.92, 6.84], [8.68, 4.38, 6.7], [10.82, 8.16, 7.45], [8.24, 3.01, 7.8], [9.25, 5.58, 7.61], [3.7, 4.58, 8.25], [4.64, 7.5, 8.09], [2.53, 1.47, 8.65], [5.05, 5.88, 8.03], [6.01, 8.24, 8.67], [10.5, 4.94, 8.54], [4.01, 2.66, 8.53], [8.17, 5.96, 8.83], [3.31, 7.55, 9.04], [6.56, 3.19, 8.71], [5.83, 0.62, 8.66], [9.34, 2.07, 9.01], [6.49, 5.13, 9.15], [7.94, 7.85, 9.14], [5.45, 2.11, 9.18], [9.3, 2.24, 10.65], [10.29, 5.18, 10.46], [11.49, 8.02, 10.8], [5.24, 2.15, 10.81], [9.06, 3.77, 11.11], [8.2, 1.23, 11.28], [6.11, 5.15, 11.07], [9.96, 6.92, 11.19], [2.2, 1.71, 11.04], [7.56, 7.92, 11.12], [3.49, 4.74, 11.26], [4.5, 7.25, 11.54], [3.66, 2.84, 11.72], [4.74, 5.68, 11.79], [5.88, 8.57, 11.77], [8.73, 7.42, 12.12], [6.54, 1.64, 12.17], [7.59, 4.56, 12.2], [9.29, 8.66, 13.02], [8.29, 6.16, 13.08], [7.02, 3.11, 13.34], [4.93, 5.55, 13.4], [3.66, 2.5, 13.67], [2.65, 0.01, 13.73], [4.36, 4.1, 14.55], [5.41, 7.02, 14.58], [3.22, 1.24, 14.62], [6.17, 0.09, 14.96], [7.24, 3.01, 14.96], [8.39, 5.87, 15.03], [7.51, 1.45, 15.34], [8.51, 3.95, 15.4], [4.46, 0.77, 15.56], [9.87, 6.97, 15.61], [2.03, 1.71, 15.64], [5.86, 3.54, 15.65], [3.86, 7.43, 15.69], [2.96, 4.9, 15.7], [6.76, 6.51, 15.87], [0.49, 0.66, 16.16], [1.65, 3.53, 16.21], [2.69, 6.43, 16.21], [6.62, 6.56, 17.5], [4.32, 0.8, 17.5], [5.49, 3.67, 17.54], [2.55, 6.48, 17.83], [6.35, 8.09, 18.0], [5.45, 5.56, 18.01], [8.72, 0.79, 18.06], [3.95, 2.62, 18.06], [8.05, 6.03, 18.09], [1.51, 3.56, 18.14], [6.07, 0.38, 18.3], [7.07, 2.88, 18.37], [9.53, 7.13, 18.68], [7.34, 1.32, 18.74], [8.41, 4.24, 18.75], [2.76, 3.09, 19.08], [3.9, 5.97, 19.13], [1.62, 0.23, 19.15], [3.32, 4.33, 19.98], [2.31, 1.83, 20.04], [4.38, 7.44, 20.3], [7.57, 1.22, 20.36], [9.63, 6.83, 20.63], [8.63, 4.34, 20.68], [10.33, 8.43, 21.51], [8.05, 2.69, 21.54], [9.19, 5.57, 21.58], [3.47, 4.45, 21.94], [4.58, 7.37, 21.91], [2.36, 1.6, 22.01], [4.83, 5.8, 22.27], [5.83, 8.34, 22.33], [10.38, 5.11, 22.59], [3.83, 2.68, 22.74], [7.95, 6.06, 22.52], [3.21, 7.95, 22.56], [6.44, 3.08, 22.55], [5.55, 0.58, 22.62], [9.36, 2.22, 22.93], [6.45, 4.97, 22.97], [7.59, 7.87, 23.05], [5.32, 2.1, 23.19], [9.18, 2.29, 24.56], [10.11, 5.2, 24.59], [11.33, 8.09, 24.42], [5.25, 2.13, 24.83], [8.83, 3.79, 25.06], [8.03, 1.25, 25.06], [5.92, 4.88, 24.79], [9.75, 7.12, 24.79], [2.02, 1.75, 25.19], [7.22, 7.7, 24.94], [3.33, 4.8, 25.34], [4.35, 7.22, 24.99], [3.57, 2.9, 25.34], [4.71, 5.71, 25.51], [5.62, 8.54, 25.53], [8.54, 7.42, 25.86], [6.54, 1.59, 26.28], [7.23, 4.64, 26.26], [5.42, 0.08, 26.74], [8.45, 6.06, 26.72], [5.46, 5.94, 26.89], [8.31, 3.07, 39.39], [9.81, 4.51, 38.51], [8.38, 4.52, 36.83], [9.89, 5.96, 35.95], [8.3, 3.07, 34.25], [9.82, 4.52, 33.38], [8.38, 4.53, 31.65], [9.89, 5.96, 30.81], [8.48, 5.98, 28.92], [9.85, 4.48, 28.45], [8.15, 0.19, 39.39], [1.05, 1.63, 38.51], [8.23, 1.63, 36.83], [9.74, 3.07, 35.95], [8.15, 0.19, 34.25], [1.05, 1.63, 33.38], [8.22, 1.63, 31.67], [9.73, 3.07, 30.83], [8.35, 3.07, 29.07], [1.04, 1.63, 28.41], [2.72, 5.96, 39.39], [4.23, 7.4, 38.51], [11.41, 7.4, 36.83], [0.97, 0.19, 35.95], [2.72, 5.96, 34.25], [4.23, 7.4, 33.38], [11.4, 7.41, 31.67], [0.97, 0.19, 30.84], [8.15, 0.18, 29.07], [4.19, 7.47, 28.5], [2.57, 3.07, 39.39], [4.08, 4.51, 38.51], [2.64, 4.52, 36.83], [4.15, 5.96, 35.95], [2.56, 3.07, 34.25], [4.08, 4.52, 33.38], [2.64, 4.52, 31.68], [4.16, 5.96, 30.8], [2.71, 5.94, 29.09], [4.03, 4.45, 28.45], [2.41, 0.19, 39.39], [3.92, 1.63, 38.51], [2.49, 1.63, 36.83], [4.0, 3.07, 35.95], [2.41, 0.19, 34.25], [3.92, 1.63, 33.38], [2.49, 1.63, 31.68], [4.01, 3.07, 30.82], [2.56, 3.07, 29.08], [3.89, 1.67, 28.39], [5.59, 5.96, 39.39], [7.1, 7.4, 38.51], [5.67, 7.4, 36.83], [3.84, 0.19, 35.95], [5.59, 5.96, 34.25], [7.1, 7.4, 33.38], [5.67, 7.39, 31.66], [3.84, 0.19, 30.81], [2.39, 0.19, 29.1], [7.04, 7.48, 28.45], [5.44, 3.07, 39.39], [6.94, 4.51, 38.51], [5.51, 4.52, 36.83], [7.02, 5.96, 35.95], [5.43, 3.07, 34.25], [6.95, 4.52, 33.38], [5.51, 4.52, 31.65], [7.03, 5.96, 30.74], [5.56, 5.96, 28.91], [6.98, 4.42, 28.31], [5.28, 0.19, 39.39], [6.79, 1.63, 38.51], [5.36, 1.63, 36.83], [6.87, 3.07, 35.95], [5.28, 0.19, 34.25], [6.79, 1.63, 33.38], [5.36, 1.62, 31.65], [6.87, 3.07, 30.79], [5.41, 3.07, 29.06], [6.82, 1.68, 28.27], [8.46, 5.96, 39.39], [9.97, 7.4, 38.51], [8.54, 7.4, 36.83], [6.71, 0.19, 35.95], [8.46, 5.96, 34.25], [9.97, 7.4, 33.38], [8.53, 7.4, 31.64], [6.71, 0.19, 30.78], [5.26, 0.17, 28.92], [10.06, 7.38, 28.48]], "largest_force_eV_per_A": 0.016}, "notes_on_the_results": {"known_limit": "Against measurements of liquid metals on crystals with a gap, this method's works of separation did worse than predicting no change. They are those of ideal, clean faces, and can be many times the measured ones, above all on diamond, SiC and nitrides. ", "warnings": ["Alone, the slab of Zn₂SiO₄ has rearranged, moving an atom of Zn by 1.3 Å. Its bare levels are that slab's, and the work is measured against it."]}, "run_times": ["structure search with the learned potential PET-MAD and D3 (216 atoms): 737 s on 16 vCPUs (AMD EPYC).", "r²SCAN+rVV10 potentials and edges of a bulk crystal in our DFT code (42 atoms): 16 s on 16 vCPUs (Intel Xeon).", "HSE06 band edges of a bulk crystal in our DFT code (42 atoms): 19 s on 60 vCPUs (AMD EPYC).", "r²SCAN+rVV10 relaxation of a slab in our DFT code, 3 runs (90 to 216 atoms): 61 to 533 s each on 16 vCPUs (AMD EPYC).", "r²SCAN+rVV10 single point of a slab in our DFT code (216 atoms): 226 s on 60 vCPUs (Intel Xeon).", "r²SCAN+rVV10 single point of a slab in our DFT code, 2 runs (90 to 126 atoms): 78 to 100 s each on 16 vCPUs (AMD EPYC)."]}